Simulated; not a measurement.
{"material": "P-3m1 CaMg₂Sb₂(0001) on R3m InSe(0001)", "family": "junctions of semiconductors and insulators", "design": {"substrate": "InSe R3m", "film": "CaMg2Sb2", "fit": 1}, "method": "One abrupt interface between two stoichiometric slabs in vacuum, at 0 K, with the film strained to the substrate. Indices are on the axes of each space group's standard setting. Each crystal was relaxed beforehand in r²SCAN+rVV10 in VASP. The learned potential PET-MAD ranked its faces and endings, and with D3 chose the arrangement, and but for magnetic metals and some other magnets set the film's thinning and inner displacements and each slab's far face, which DFT holds as they are. r²SCAN+rVV10 in our DFT code (PAW, 480 eV, dipole correction) relaxed up to 6 Å on each side of the interface, and the same atoms of each slab alone, for up to three pairs of endings. The values are those of the pair with the highest work of separation less the cost of its two cuts, which is the potential's less what the bare slabs gain in DFT. Band edges are those of the unstrained bulk crystals in HSE06, plus any spin–orbit shift from r²SCAN in VASP, lined up by the atoms' potentials in each slab's middle, and followed to the interface along any field there.", "check_against_measurements": {"summary": "The valence offsets were compared with published measurements on 103 pairs, whatever face was measured, and the conduction offsets on 40, many of them derived from measured gaps. They were 0.91 and 0.93 eV off (root mean square). Half of the valence offsets were within 0.38 eV, but 19 missed by over 1 eV, and the worst by 3.9 eV. Sorted afterwards, those with a face that is said to be made neutral by a partly filled plane, or with a warning of a field, did no better than predicting no change, and those with a gap of over 6 eV were about 1.2 eV off. The work and the dipole are unchecked. About a fifth of the library was added after this comparison: most of its magnets, ordered alloys and semimetals, every crystal of over 24 atoms, and those with Pr, Nd or a noble gas.", "properties": {"valence offset": {"bar": "missed, with a mean error in a change of 0.92 eV, against a bar of 0.35 and 1.76 for predicting no change", "least_change_taken_as_resolved": "0.95 eV"}, "conduction offset": {"bar": "missed, with a mean error in a change of 0.70 eV, against a bar of 0.35 and 1.42 for predicting no change", "least_change_taken_as_resolved": "0.95 eV"}}}, "known_limit": "Our DFT code often warns that a k-mesh, which is shifted off Γ, lacks the crystal's symmetry. For 107 bulk crystals with that warning, the HSE06 gaps were within 0.1 eV of VASP's. Its effect on the slabs is untested.", "warnings": ["Nothing tests how far the two crystals would react in time, or whether this interface could be grown. Other faces, endings or oxygen contents can give very different values."], "caution": "Some of these results are doubtful; see the notes after them.", "substrate": {"formula": "InSe", "space_group": "R3m", "lattice_lengths_A": [4.022, 4.022, 25.297], "face": "(0001)", "cells_in_the_ending": 1, "outer_planes_before_relaxing": "Se, In at 1.3 Å", "on_the_relaxed_bare_face": "each element's outermost atom lies at a depth of 0.0 Å for Se and 1.3 Å for In", "hse06_gap_eV": 1.12, "r2scan_rvv10_gap_without_spin_orbit_coupling_eV": 0.8, "spin_orbit_coupling_included": true, "bare_ionisation_energy_eV": 5.68, "bare_electron_affinity_eV": 4.56}, "film": {"formula": "CaMg2Sb2", "space_group": "P-3m1", "lattice_lengths_A": [4.652, 4.652, 7.538], "face": "(0001)", "cells_in_the_ending": 1, "outer_planes_before_relaxing": "Mg, Sb at 0.9 Å, Ca at 2.8 Å", "on_the_relaxed_bare_face": "each element's outermost atom lies at a depth of 0.0 Å for Mg, 0.6 Å for Sb and 2.6 Å for Ca", "note": "The lattice lengths are the unstrained crystal's, and the bare levels the strained film's.", "hse06_gap_eV": 1.17, "r2scan_rvv10_gap_without_spin_orbit_coupling_eV": 1.15, "spin_orbit_coupling_included": true, "bare_ionisation_energy_eV": 3.84, "bare_electron_affinity_eV": 2.67}, "fit": "3 cells of CaMg₂Sb₂(0001) on 4 of InSe(0001), with [01-10] along [1-210], in 56.0 Å² and 93 atoms; the film is strained by −0.2% and −0.2% in the plane and +0.1% along its normal", "values": {"valence_offset_eV": 1.57, "conduction_offset_eV": 1.62, "work_of_separation_J_per_m2": 0.32, "shortest_distance_across_A": 3.05, "interface_dipole_eV": -0.27, "alignment": "a broken gap (type III), with the lower conduction edge in InSe and the higher valence edge in CaMg₂Sb₂"}, "standard_errors": {"valence_offset_eV": 0.2, "conduction_offset_eV": 0.2, "interface_dipole_eV": 0.2}, "definitions": {"valence_offset_eV": "The film's valence edge less the substrate's.", "conduction_offset_eV": "The film's conduction edge less the substrate's.", "work_of_separation_J_per_m2": "The energy to part the interface into two relaxed slabs, with the film still strained.", "shortest_distance_across_A": "The shortest distance between an atom of the substrate and one of the film.", "interface_dipole_eV": "How far joining raises the film's levels against the substrate's, from where a common vacuum level puts them.", "standard_errors": "Rough allowances for tied endings, a field in a slab, charge in r²SCAN's bands or a semimetal's gap on the k-mesh. They aren't statistical, and leave out the method's own error."}, "search": ["the learned potential PET-MAD, with D3's dispersion, relaxed 32 placings, and has a work of separation of 0.46 J/m² for this one", "InSe ends, before relaxing and in one cell of its face, in Se, In at 1.3 Å", "CaMg₂Sb₂ ends, before relaxing and in one cell of its face, in Mg, Sb at 0.9 Å, Ca at 2.8 Å"], "other_endings": [], "bonding": "shortest distance across 3.05 Å (Mg–Se, the film's atom first); contacts within 1.17 times their covalent radii and 0.7 Å of both atoms' shortest: Mg–Se 1.8 per nm² at 3.05 Å", "structure": {"cell_A": [[8.044, 0.0, 0.0], [-4.022, 6.966, 0.0], [0.0, 0.0, 60.48]], "symbols": "Se In In Se Se In In Se Se In In Se Se In In Se Se In In Se Se In In Se Se In In Se Se In In Se Se In In Se Se In In Se Se In In Se Se In In Se Mg Sb Ca Sb Mg Mg Sb Ca Sb Mg Mg Sb Ca Sb Mg Mg Sb Ca Sb Mg Mg Sb Ca Sb Mg Mg Sb Ca Sb Mg Mg Sb Ca Sb Mg Mg Sb Ca Sb Mg Mg Sb Ca Sb Mg", "substrate_atoms": 48, "positions_from_the_learned_potential_A": [[2.02, 3.49, 7.62], [0.0, 2.33, 8.89], [-0.0, 2.32, 11.69], [4.02, 0.0, 12.96], [-0.0, 2.32, 16.06], [2.01, 1.16, 17.33], [2.01, 1.16, 20.12], [0.0, 2.32, 21.39], [2.01, 1.16, 24.49], [-4.01, 6.97, 25.75], [5.97, 3.42, 28.55], [2.09, 1.26, 29.85], [4.03, 0.01, 7.62], [-2.01, 5.81, 8.89], [-2.01, 5.81, 11.69], [2.01, 3.48, 12.96], [-2.01, 5.81, 16.06], [0.0, 4.64, 17.33], [0.0, 4.64, 20.12], [-2.01, 5.81, 21.39], [-0.0, 4.64, 24.49], [6.03, 3.47, 25.75], [-3.92, 6.91, 28.55], [-0.11, 4.63, 29.85], [-2.01, 3.49, 7.62], [4.03, 2.33, 8.89], [4.02, 2.32, 11.69], [8.04, 0.0, 12.96], [4.02, 2.32, 16.06], [6.03, 1.16, 17.33], [6.03, 1.16, 20.12], [4.02, 2.32, 21.39], [6.03, 1.16, 24.49], [4.02, 0.0, 25.74], [2.03, 3.56, 28.55], [6.12, 1.04, 29.85], [0.0, 0.01, 7.62], [2.02, 5.81, 8.89], [2.01, 5.81, 11.69], [6.03, 3.48, 12.96], [2.01, 5.81, 16.06], [4.02, 4.64, 17.33], [4.02, 4.64, 20.12], [2.01, 5.81, 21.39], [4.02, 4.64, 24.49], [2.0, 3.49, 25.75], [0.02, 6.95, 28.55], [4.04, 4.63, 29.93], [5.4, 2.33, 52.86], [6.74, 0.0, 52.26], [0.04, 2.32, 50.31], [5.4, 2.32, 48.48], [2.72, 6.97, 47.55], [5.4, 2.32, 45.57], [2.72, 6.97, 44.64], [0.04, 2.32, 42.78], [5.4, 2.32, 40.93], [2.72, 6.97, 40.0], [5.4, 2.32, 38.02], [6.74, 0.0, 37.13], [0.04, 2.32, 35.22], [5.38, 2.36, 33.43], [6.7, 0.05, 32.56], [1.38, 4.65, 52.86], [2.72, 2.32, 52.26], [4.06, 4.65, 50.31], [1.38, 4.64, 48.48], [2.72, 2.32, 47.55], [1.38, 4.64, 45.57], [2.72, 2.32, 44.64], [4.06, 4.64, 42.78], [1.38, 4.64, 40.93], [2.72, 2.32, 40.0], [1.38, 4.64, 38.02], [2.72, 2.32, 37.13], [4.06, 4.64, 35.26], [1.42, 4.64, 33.42], [2.69, 2.26, 32.56], [1.38, 0.0, 52.86], [-1.3, 4.65, 52.26], [4.06, 0.0, 50.31], [-2.64, 6.97, 48.48], [-1.3, 4.64, 47.55], [-2.64, 6.97, 45.57], [-1.3, 4.64, 44.64], [0.04, 6.97, 42.78], [-2.64, 6.97, 40.93], [-1.3, 4.64, 40.0], [-2.64, 6.97, 38.02], [-1.3, 4.64, 37.13], [0.04, 6.96, 35.22], [-2.67, 6.93, 33.43], [-1.24, 4.65, 32.56]], "relaxed_positions_A": [[2.02, 3.49, 7.62], [0.0, 2.33, 8.89], [0.0, 2.32, 11.69], [4.02, 0.0, 12.96], [0.0, 2.32, 16.06], [2.01, 1.16, 17.33], [2.01, 1.16, 20.12], [0.0, 2.32, 21.39], [2.01, 1.16, 24.49], [-4.01, 6.97, 25.75], [6.01, 3.46, 28.54], [2.06, 1.21, 29.83], [4.03, 0.01, 7.62], [-2.01, 5.81, 8.89], [-2.01, 5.81, 11.69], [2.01, 3.48, 12.96], [-2.01, 5.81, 16.06], [0.0, 4.64, 17.33], [0.0, 4.64, 20.12], [-2.01, 5.81, 21.39], [0.0, 4.64, 24.49], [6.02, 3.47, 25.75], [-3.97, 6.93, 28.54], [-0.05, 4.63, 29.83], [-2.01, 3.49, 7.62], [4.03, 2.33, 8.89], [4.02, 2.32, 11.69], [8.04, 0.0, 12.96], [4.02, 2.32, 16.06], [6.03, 1.16, 17.33], [6.03, 1.16, 20.12], [4.02, 2.32, 21.39], [6.03, 1.16, 24.49], [4.02, 0.0, 25.76], [2.03, 3.52, 28.54], [6.08, 1.09, 29.83], [0.0, 0.01, 7.62], [2.02, 5.81, 8.89], [2.01, 5.81, 11.69], [6.03, 3.48, 12.96], [2.01, 5.81, 16.06], [4.02, 4.64, 17.33], [4.02, 4.64, 20.12], [2.01, 5.81, 21.39], [4.02, 4.64, 24.49], [2.0, 3.5, 25.76], [0.01, 6.95, 28.55], [4.04, 4.64, 29.87], [5.4, 2.33, 52.9], [6.74, 0.0, 52.3], [0.04, 2.33, 50.34], [5.4, 2.32, 48.51], [2.72, 6.97, 47.58], [5.4, 2.32, 45.6], [2.72, 6.97, 44.67], [0.04, 2.32, 42.82], [5.4, 2.32, 40.96], [2.72, 6.97, 40.04], [5.4, 2.32, 38.05], [6.74, 0.0, 37.13], [0.04, 2.32, 35.28], [5.38, 2.36, 33.39], [6.71, 0.04, 32.64], [1.37, 4.65, 52.9], [2.72, 2.33, 52.3], [4.06, 4.65, 50.34], [1.38, 4.65, 48.51], [2.72, 2.32, 47.58], [1.38, 4.65, 45.6], [2.72, 2.32, 44.67], [4.06, 4.65, 42.82], [1.38, 4.65, 40.96], [2.72, 2.32, 40.04], [1.38, 4.65, 38.05], [2.72, 2.32, 37.13], [4.06, 4.64, 35.3], [1.42, 4.64, 33.39], [2.7, 2.28, 32.64], [1.37, 0.01, 52.9], [-1.31, 4.65, 52.3], [4.06, 0.0, 50.34], [-2.64, 6.97, 48.51], [-1.3, 4.65, 47.58], [-2.64, 6.97, 45.6], [-1.3, 4.65, 44.67], [0.04, 6.97, 42.82], [-2.64, 6.97, 40.96], [-1.3, 4.65, 40.04], [-2.64, 6.97, 38.05], [-1.3, 4.64, 37.13], [0.04, 6.96, 35.27], [-2.67, 6.93, 33.39], [-1.26, 4.65, 32.63]], "largest_force_eV_per_A": 0.017}, "notes_on_the_results": {"warnings": ["In r²SCAN's narrower gaps the two crystals' bands overlap, so charge that passes between them may make the offsets too small."]}, "run_times": ["structure search with the learned potential PET-MAD and D3 (93 atoms): 85 s on 16 vCPUs (AMD EPYC).", "r²SCAN+rVV10 potentials and edges of a bulk crystal in our DFT code, 2 runs (4 to 5 atoms): 6 to 8 s each on 16 vCPUs (Intel Xeon).", "HSE06 band edges of a bulk crystal in our DFT code, 2 runs (4 to 5 atoms): 7 to 13 s each on 16 vCPUs (AMD EPYC).", "r²SCAN+rVV10 relaxation of a slab in our DFT code, 3 runs (45 to 93 atoms): 24 to 259 s each on 16 vCPUs (AMD EPYC, Intel Xeon).", "r²SCAN+rVV10 single point of a slab in our DFT code, 3 runs (45 to 93 atoms): 32 to 423 s each on 16 vCPUs (AMD EPYC)."]}